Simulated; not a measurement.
{"reaction": "Ni(CH2CHCH2)2 + CH3SH → Ni(CH2CHCH2)(CH3S) + CH3CHCH2", "what": "Protolysis in the gas: the CH3S of CH3SH takes the place of CH2CHCH2 on Ni, and that leaves with its H.", "abbreviations": {"CH2CHCH2": "allyl"}, "about": "One reaction of two uncharged molecules in the gas. The first is a precursor for atomic layer or chemical vapour deposition, a fragment of one or the product of its earlier exchanges, and the other a co-reactant, etchant, by-product or radical that it may meet. Such reactions run where doses overlap, and are only analogues of those on a surface. The reaction was listed by rule, so the same pair may react faster in another way, and its molecules may never have been made. Each is taken as a monomer, though some, such as BH3 and many of Al's, dimerise. Formulas show which atoms are joined, and no multiple bonds.", "method": {"program": "PySCF 2.15.1, in Gaussian basis sets with density fitting. Elements beyond Kr have scalar-relativistic core potentials, and lighter ones no relativity.", "search": "The learned potential OrbMol-v2 searched each molecule's shapes, conformers and spins. It sought the path from random guesses with the bonds half made, and by drawing the free molecules together, and followed each saddle down on both sides. Isomers of one complex are taken to interconvert freely.", "structures": "The lowest few forms of each molecule and the lowest path's saddles were relaxed in ωB97X-D3(BJ), in def2-TZVP with def2-SVP on C and H. So were that path's intermediates, and the reactants' complex and the deepest one where the potential binds them by over 34 kJ/mol, in one whole spin. That functional also gave the harmonic vibrations (by finite differences), the dipoles, the Mayer bond orders and the Hirshfeld charges, whose free atoms are spherical, spin-restricted Hartree–Fock ones.", "energies": "Single points on those structures in def2-TZVPD, with no counterpoise correction. ωB97M-V is the main method, and each molecule has the spin that is lowest in it. Open shells are unrestricted, and so is a singlet saddle, pair's complex or molecule with a partly filled d shell, where ωB97X-D3(BJ) finds that lower. Those states were tested for stability only in that functional, from which the others start. The d⁰ molecules of Cr, Ru and Os were tested too, unless a doubt says otherwise, but are taken as open shells only where all four functionals prefer that by 8 kJ/mol or more, since exact exchange favours it. Other singlet molecules are restricted and untested. r²SCAN has no exact exchange, and usually puts barriers too low. Spin–orbit coupling is left out, but for the levels of free O, OH and halogen atoms, which are from separate first-order PBE0 runs in our DFT code.", "CCSD(T)": "On restricted Hartree–Fock orbitals with a frozen core, in def2-TZVPP, plus MP2's change on going to def2-QZVPP. It isn't extrapolated to a complete basis. Transition metals' outer s and p shells, and the d shells of Ga to Br and In to I, are correlated in these valence bases with no counterpoise correction, which overbinds their saddles and complexes (by up to 26 kJ/mol, or 39%, in a few tests in MP2).", "thermal_terms": "Ideal gases at 1 bar, of rigid rotors with unscaled harmonic vibrations, each in one conformer. The entropy of modes under about 100 cm⁻¹ is damped by Grimme's formula. All the methods share these terms.", "rates": "Transition-state theory from the free reactants over each saddle, with Eckart's tunnelling. That is in series with their meeting, as hard spheres 5 Å across, and with the products' parting, by detailed balance with such a meeting (or for a single product, with its falling apart at kT/h). They're forward rates, in the limit of high pressure, with any complex in a steady state. An error of 10 kJ/mol changes one eightfold at 300 °C. The shared entropies' error can be tenfold too, and isn't in the spread."}, "known_errors": ["Against measurements on small molecules, ωB97M-V missed three of our five marks. Its reaction enthalpies are off by 7 kJ/mol on average (8%) in 27 cases with no transition metal, which passed, and by 20 (24%) in 14 with one, which missed. Its 16 rates of abstraction are off threefold on average, which passed. Its 12 other rates are off twentyfold, and their changes between like cases by 106%, which missed. The worst are its only two of transition metals: Ti(NMe2)4 with NH3 is ten million times too slow, for no known reason, and Fe(CO)4 with H2, which changes spin, 20,000 times too fast. Its 20 activation energies are off by 7 kJ/mol (42%), which missed. In that order CCSD(T), which lacks that Ti case, is off by 6%, 16%, elevenfold, eightfold and 21%. Four more cases have no calculated rate. Nearly all the rates are of silanes and germanes, and none is of Mo, W, Ru, Rh or Ir, nor of an exchange between centres, a silylation, an addition to an oxo or a transfer of O.", "In 47 random cases with a rate, most of them small, a separate search from other random starts gave one over ten times higher in 1 (2%), by 300,000 times, and over ten times lower in 2.", "DFT refines only the potential's lowest saddle for a stage, unless that fails. "], "molecules": {"Ni(CH2CHCH2)2": {"spin": "singlet", "reacting_bonds": ["Ni–C 1.97 Å, order 0.49; summed over that group's 3 donor atoms, 1.75"], "charges_e": ["Ni +0.10"], "dipole_D": 0.0, "symmetry_number": 2}, "CH3SH": {"spin": "singlet", "reacting_bonds": ["H–S 1.34 Å, order 0.98"], "dipole_D": 1.59, "symmetry_number": 1}, "Ni(CH2CHCH2)(CH3S)": {"spin": "singlet", "reacting_bonds": ["Ni–S 2.11 Å, order 0.85"], "charges_e": ["Ni +0.08"], "dipole_D": 3.42, "symmetry_number": 1}, "CH3CHCH2": {"spin": "singlet", "reacting_bonds": ["H–C 1.10 Å, order 0.96"], "dipole_D": 0.39, "symmetry_number": 1}}, "reaction_enthalpy_at_298_K_kJ_mol": {"ωB97M-V": 10.3, "PW6B95-D3(BJ)": 6.9, "PBE0-D3(BJ)": 10.7, "r²SCAN-D4": 16.3, "CCSD(T)": 11.4, "range": "9.4 kJ/mol, 85% of their mean size", "signs": "agree"}, "of_which_zero_point_kJ_mol": 5.4, "reaction_entropy_at_298_K_J_mol_K": 20.9, "ωB97M-V_reaction_free_energy_at_1_bar_kJ_mol": {"100 °C": 2.6, "200 °C": 0.7, "300 °C": -1.0, "400 °C": -2.6}, "paths": [{"whole_spin": "singlet", "tries": 176, "path": "The lowest found. A lower one may exist.", "stages": [{"saddle_between": "the reactants' complex and the products' complex, by descents on the potential, whose saddle is like this one", "imaginary_mode_cm-1": "1087i", "enthalpy_over_the_free_reactants_at_298_K_kJ_mol": {"ωB97M-V": 37.6, "PW6B95-D3(BJ)": 31.5, "PBE0-D3(BJ)": 12.1, "r²SCAN-D4": 7.3, "range": "30.3 kJ/mol, 137% of their mean size", "signs": "agree"}, "of_which_zero_point_kJ_mol": -2.3, "entropy_at_298_K_J_mol_K": -162.6, "parting": ["Ni–C 2.06 Å, order 0.61; summed over that group's 3 donor atoms, 0.75", "H–S 1.58 Å, order 0.53"], "forming": ["Ni–S 2.19 Å, order 0.69", "H–C 1.45 Å, order 0.42"], "charge_on_the_first_reactants_atoms_e": -0.05, "structure_Å": "Ni 0.00 0.00 0.00; C 0.96 1.75 0.12; H 0.32 2.38 -0.52; H 1.25 2.20 1.07; C 1.78 0.76 -0.46; H 2.62 0.36 0.11; C 1.28 0.03 -1.55; H 0.64 0.53 -2.30; H 1.81 -0.86 -1.90; C -0.75 -1.84 -0.56; H -0.43 -1.96 -1.60; H -0.22 -2.50 0.14; C -2.15 -1.73 -0.37; H -2.72 -1.30 -1.21; C -2.83 -1.93 0.82; H -3.92 -1.85 0.84; H -2.40 -2.61 1.57; C -2.47 1.60 0.97; H -1.96 2.49 0.59; H -2.99 1.10 0.13; H -3.21 1.91 1.72; S -1.28 0.47 1.71; H -2.24 -0.76 1.45"}], "lowest_complexes_found": [{"what": "the products' complex", "enthalpy_over_the_free_reactants_at_298_K_kJ_mol": {"ωB97M-V": -66.9, "PW6B95-D3(BJ)": -64.6, "PBE0-D3(BJ)": -70.2, "r²SCAN-D4": -78.5, "range": "13.9 kJ/mol, 20% of their mean size", "signs": "agree"}, "entropy_at_298_K_J_mol_K": -152.8, "parting": ["Ni–C 2.10 Å, order 0.47; summed over that group's 3 donor atoms, 0.93", "H–S 4.06 Å, order 0.00"], "forming": ["Ni–S 2.16 Å, order 0.90", "H–C 1.10 Å, order 0.96"], "charge_on_the_first_reactants_atoms_e": 0.2}]}], "rates": {"°C": [100, 200, 300, 400], "log10_rate_constant_cm3_per_molecule_and_s": {"ωB97M-V": [-19.9, -18.8, -18.0, -17.4], "PW6B95-D3(BJ)": [-19.0, -18.1, -17.4, -16.9], "PBE0-D3(BJ)": [-16.5, -16.0, -15.7, -15.5], "r²SCAN-D4": [-16.0, -15.6, -15.4, -15.2], "range": [3.9, 3.2, 2.6, 2.2]}, "ωB97M-V_log10_chance_per_collision": [-10.4, -9.4, -8.7, -8.1], "ωB97M-V_limited_at_300_°C_by": "a saddle", "ωB97M-V_tunnelling_factor_at_the_highest_saddle": [2.2, 1.7, 1.4, 1.3]}, "doubts": ["Some of these results are doubtful; see the notes after them."], "notes_on_the_results": {"doubts": ["CCSD(T) is unsure for Ni(CH2CHCH2)2, whose T1 diagnostic is 0.046.", "CCSD(T) is unsure for Ni(CH2CHCH2)(CH3S), whose T1 diagnostic is 0.051."]}, "run_times": ["search over shapes, conformers and spins, with the learned potential OrbMol-v2, 4 runs (6 to 17 atoms): 18 to 75 s each on 4 vCPUs (AMD EPYC, Intel Xeon).", "ωB97X-D3(BJ) relaxations and vibrations, and single points in four functionals, in PySCF (17 atoms): 743 s on 8 vCPUs (Intel Xeon).", "ωB97X-D3(BJ) relaxations and vibrations, and single points in four functionals, in PySCF, 2 runs (6 to 9 atoms): 39 to 117 s each on 4 vCPUs (AMD EPYC).", "ωB97X-D3(BJ) relaxations and vibrations, and single points in four functionals, in PySCF (14 atoms): 1,864 s on 16 vCPUs (Intel Xeon).", "search for a reaction's path, with the learned potential OrbMol-v2, 2 runs (23 atoms): 809 to 906 s each on 16 vCPUs (AMD EPYC).", "ωB97X-D3(BJ) saddle search and vibrations, and single points in four functionals, in PySCF (23 atoms): 2,227 s on 8 vCPUs (AMD EPYC).", "ωB97X-D3(BJ) relaxation of a complex, its vibrations, and single points in four functionals, in PySCF (23 atoms): 1,782 s on 8 vCPUs (AMD EPYC).", "CCSD(T) in a triple-zeta basis, and MP2 in that and a quadruple-zeta one, in PySCF (17 atoms): 2,393 s on 32 vCPUs (AMD EPYC).", "CCSD(T) in a triple-zeta basis, and MP2 in that and a quadruple-zeta one, in PySCF, 2 runs (6 to 9 atoms): 28 to 78 s each on 4 vCPUs (AMD EPYC, Intel Xeon).", "CCSD(T) in a triple-zeta basis, and MP2 in that and a quadruple-zeta one, in PySCF (14 atoms): 1,900 s on 16 vCPUs (AMD EPYC)."]}